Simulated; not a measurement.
{"reaction": "SiBr4 + CH3CH2OH → SiBr3OCH2CH3 + HBr", "what": "Protolysis in the gas: the CH3CH2O of CH3CH2OH takes the place of Br on Si, and that leaves with its H.", "about": "One reaction of two uncharged molecules in the gas. The first is a precursor for atomic layer or chemical vapour deposition, a fragment of one or the product of its earlier exchanges, and the other a co-reactant, etchant, by-product or radical that it may meet. Such reactions run where doses overlap, and are only analogues of those on a surface. The reaction was listed by rule, so the same pair may react faster in another way, and its molecules may never have been made. Each is taken as a monomer, though some, such as BH3 and many of Al's, dimerise. Formulas show which atoms are joined, and no multiple bonds.", "method": {"program": "PySCF 2.15.1, in Gaussian basis sets with density fitting. Elements beyond Kr have scalar-relativistic core potentials, and lighter ones no relativity.", "search": "The learned potential OrbMol-v2 searched each molecule's shapes, conformers and spins. It sought the path from random guesses with the bonds half made, and by drawing the free molecules together, and followed each saddle down on both sides. Isomers of one complex are taken to interconvert freely.", "structures": "The lowest few forms of each molecule and the lowest path's saddles were relaxed in ωB97X-D3(BJ), in def2-TZVP with def2-SVP on C and H. So were that path's intermediates, and the reactants' complex and the deepest one where the potential binds them by over 34 kJ/mol, in one whole spin. That functional also gave the harmonic vibrations (by finite differences), the dipoles, the Mayer bond orders and the Hirshfeld charges, whose free atoms are spherical, spin-restricted Hartree–Fock ones.", "energies": "Single points on those structures in def2-TZVPD, with no counterpoise correction. ωB97M-V is the main method, and each molecule has the spin that is lowest in it. Open shells are unrestricted, and so is a singlet saddle, pair's complex or molecule with a partly filled d shell, where ωB97X-D3(BJ) finds that lower. Those states were tested for stability only in that functional, from which the others start. The d⁰ molecules of Cr, Ru and Os were tested too, unless a doubt says otherwise, but are taken as open shells only where all four functionals prefer that by 8 kJ/mol or more, since exact exchange favours it. Other singlet molecules are restricted and untested. r²SCAN has no exact exchange, and usually puts barriers too low. Spin–orbit coupling is left out, but for the levels of free O, OH and halogen atoms, which are from separate first-order PBE0 runs in our DFT code.", "CCSD(T)": "On restricted Hartree–Fock orbitals with a frozen core, in def2-TZVPP, plus MP2's change on going to def2-QZVPP. It isn't extrapolated to a complete basis. Transition metals' outer s and p shells, and the d shells of Ga to Br and In to I, are correlated in these valence bases with no counterpoise correction, which overbinds their saddles and complexes (by up to 26 kJ/mol, or 39%, in a few tests in MP2).", "thermal_terms": "Ideal gases at 1 bar, of rigid rotors with unscaled harmonic vibrations, each in one conformer. The entropy of modes under about 100 cm⁻¹ is damped by Grimme's formula. All the methods share these terms.", "rates": "Transition-state theory from the free reactants over each saddle, with Eckart's tunnelling. That is in series with their meeting, as hard spheres 5 Å across, and with the products' parting, by detailed balance with such a meeting (or for a single product, with its falling apart at kT/h). They're forward rates, in the limit of high pressure, with any complex in a steady state. An error of 10 kJ/mol changes one eightfold at 300 °C. The shared entropies' error can be tenfold too, and isn't in the spread."}, "known_errors": ["Against measurements on small molecules, ωB97M-V missed three of our five marks. Its reaction enthalpies are off by 7 kJ/mol on average (8%) in 27 cases with no transition metal, which passed, and by 20 (24%) in 14 with one, which missed. Its 16 rates of abstraction are off threefold on average, which passed. Its 12 other rates are off twentyfold, and their changes between like cases by 106%, which missed. The worst are its only two of transition metals: Ti(NMe2)4 with NH3 is ten million times too slow, for no known reason, and Fe(CO)4 with H2, which changes spin, 20,000 times too fast. Its 20 activation energies are off by 7 kJ/mol (42%), which missed. In that order CCSD(T), which lacks that Ti case, is off by 6%, 16%, elevenfold, eightfold and 21%. Four more cases have no calculated rate. Nearly all the rates are of silanes and germanes, and none is of Mo, W, Ru, Rh or Ir, nor of an exchange between centres, a silylation, an addition to an oxo or a transfer of O.", "In 47 random cases with a rate, most of them small, a separate search from other random starts gave one over ten times higher in 1 (2%), by 300,000 times, and over ten times lower in 2.", "DFT refines only the potential's lowest saddle for a stage, unless that fails. "], "molecules": {"SiBr4": {"spin": "singlet", "reacting_bonds": ["Si–Br 2.18 Å, order 1.26"], "charges_e": ["Si +0.25"], "dipole_D": 0.01, "symmetry_number": 12}, "CH3CH2OH": {"spin": "singlet", "reacting_bonds": ["H–O 0.96 Å, order 0.98"], "dipole_D": 1.66, "symmetry_number": 1}, "SiBr3OCH2CH3": {"spin": "singlet", "reacting_bonds": ["Si–O 1.61 Å, order 1.32"], "charges_e": ["Si +0.34"], "dipole_D": 2.15, "symmetry_number": 1}, "HBr": {"spin": "singlet", "reacting_bonds": ["H–Br 1.42 Å, order 0.99"], "dipole_D": 0.95, "symmetry_number": 1}}, "reaction_enthalpy_at_298_K_kJ_mol": {"ωB97M-V": -39.2, "PW6B95-D3(BJ)": -33.9, "PBE0-D3(BJ)": -29.6, "r²SCAN-D4": -38.3, "CCSD(T)": -41.0, "range": "11.4 kJ/mol, 31% of their mean size", "signs": "agree"}, "of_which_zero_point_kJ_mol": -9.6, "reaction_entropy_at_298_K_J_mol_K": -6.0, "ωB97M-V_reaction_free_energy_at_1_bar_kJ_mol": {"100 °C": -36.5, "200 °C": -35.2, "300 °C": -33.9, "400 °C": -32.5}, "paths": [{"whole_spin": "singlet", "tries": 240, "path": "The lowest found. A lower one may exist.", "stages": [{"saddle_between": "the reactants' complex and the products' complex, by descents in DFT", "imaginary_mode_cm-1": "160i", "enthalpy_over_the_free_reactants_at_298_K_kJ_mol": {"ωB97M-V": 48.4, "PW6B95-D3(BJ)": 50.2, "PBE0-D3(BJ)": 46.7, "r²SCAN-D4": 44.3, "range": "5.9 kJ/mol, 12% of their mean size", "signs": "agree"}, "of_which_zero_point_kJ_mol": -0.1, "entropy_at_298_K_J_mol_K": -171.1, "parting": ["Si–Br 2.80 Å, order 0.48", "H–O 1.07 Å, order 0.62"], "forming": ["Si–O 1.75 Å, order 0.89", "H–Br 1.86 Å, order 0.38"], "charge_on_the_first_reactants_atoms_e": -0.25, "structure_Å": "Br 0.00 0.00 0.00; Si 0.74 -2.04 0.11; Br -0.69 -3.69 0.08; Br 1.67 -2.27 -1.92; Br 0.26 -1.91 2.87; C 2.99 -4.60 0.75; H 3.90 -5.21 0.63; H 2.30 -4.83 -0.07; H 2.51 -4.86 1.71; C 3.39 -3.14 0.73; H 4.10 -2.88 1.52; H 3.79 -2.82 -0.24; O 2.24 -2.26 0.99; H 1.86 -2.21 1.99"}]}], "rates": {"°C": [100, 200, 300, 400], "log10_rate_constant_cm3_per_molecule_and_s": {"ωB97M-V": [-22.2, -20.7, -19.6, -18.9], "PW6B95-D3(BJ)": [-22.5, -20.9, -19.8, -19.0], "PBE0-D3(BJ)": [-22.0, -20.5, -19.5, -18.8], "r²SCAN-D4": [-21.6, -20.2, -19.3, -18.6], "range": [0.9, 0.7, 0.5, 0.4]}, "ωB97M-V_log10_chance_per_collision": [-12.7, -11.3, -10.3, -9.6], "ωB97M-V_limited_at_300_°C_by": "a saddle", "ωB97M-V_tunnelling_factor_at_the_highest_saddle": [1.0, 1.0, 1.0, 1.0]}, "doubts": ["Some of these results are doubtful; see the notes after them."], "notes_on_the_results": {"doubts": ["On the potential the singlet saddle's descent towards the reactants stops in a strained form, about 44 kJ/mol over them. The way between the two wasn't sought, so the barrier may be higher."]}, "run_times": ["search over shapes, conformers and spins, with the learned potential OrbMol-v2, 4 runs (2 to 12 atoms): 14 to 25 s each on 4 vCPUs (AMD EPYC, Intel Xeon).", "ωB97X-D3(BJ) relaxations and vibrations, and single points in four functionals, in PySCF, 2 runs (5 to 12 atoms): 312 to 982 s each on 8 vCPUs (AMD EPYC).", "ωB97X-D3(BJ) relaxations and vibrations, and single points in four functionals, in PySCF, 2 runs (2 to 9 atoms): 10 to 112 s each on 4 vCPUs (AMD EPYC, Intel Xeon).", "search for a reaction's path, with the learned potential OrbMol-v2, 2 runs (14 atoms): 353 to 658 s each on 16 vCPUs (AMD EPYC).", "ωB97X-D3(BJ) saddle search and vibrations, and single points in four functionals, in PySCF (14 atoms): 4,613 s on 16 vCPUs (AMD EPYC).", "CCSD(T) in a triple-zeta basis, and MP2 in that and a quadruple-zeta one, in PySCF (5 atoms): 351 s on 16 vCPUs (AMD EPYC).", "CCSD(T) in a triple-zeta basis, and MP2 in that and a quadruple-zeta one, in PySCF, 2 runs (2 to 9 atoms): 6 to 73 s each on 4 vCPUs (AMD EPYC, Intel Xeon).", "CCSD(T) in a triple-zeta basis, and MP2 in that and a quadruple-zeta one, in PySCF (12 atoms): 3,370 s on 32 vCPUs (Intel Xeon)."]}